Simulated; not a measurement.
{"formula": "Ca(BF4)2", "space_group": "C2/m", "property": "effective masses", "method": {"name": "r²SCAN without spin–orbit coupling or phonons, as the bare bands' conductivity masses, averaged over each edge's carriers at 300 K", "program": "The DFT code and BoltzTraP2 26.3.1", "known_error": "We have no test on bands as narrow as its holes', whose masses depend strongly on the functional, and whose real carriers often hop as small polarons, while in our tests the electrons' masses of 12 semiconductors were 8% off HSE06's."}, "notes": ["The layers lie in the ab plane.", "A carrier's mass is the harmonic mean over directions.", "The distance to the next band is the least at one k-point, among the states within 0.1 eV of the edge.", "Coordinates of k are in the reciprocal axes of the conventional cell.", "The remaining notes are on the crystal's structure and ground state.", "The gap of a halide in r²SCAN is typically 25 to 35% too narrow, by our tests."], "caution": "The crystal's structure or ground state is in some doubt; see the notes after the results.", "values": {"electron_mass_mₑ": 0.78, "electron_masses_by_direction_mₑ": {"at 8° from c": 0.72, "across that direction": 0.81}, "electron_mass_within_layers_mₑ": 0.81, "electron_density_of_states_mass_mₑ": 0.76, "effective_density_of_conduction_states_at_300_K_per_cm3": 1.7e+19, "conduction_bottom_at": "Γ", "distance_to_the_next_conduction_band_eV": 0.74, "hole_mass_mₑ": 16, "hole_masses_by_direction_mₑ": {"along b": 8.6, "along c": 24, "normal to the bc plane": 39}, "hole_mass_within_layers_mₑ": 14, "hole_density_of_states_mass_mₑ": 19, "effective_density_of_valence_states_at_300_K_per_cm3": 2.1e+21, "valence_top_at": "near k = (0.67, 0, 0.11)", "distance_to_the_next_valence_band_eV": 0.0}, "structure": {"cell": {"a": 9.663, "b": 5.585, "c": 5.239, "beta": 90.28}, "sites": [["Ca", "2a", 0, 0, 0], ["B", "4i", 0.3304, 0, 0.3261], ["F", "4i", 0.1886, 0, 0.2557], ["F", "4i", 0.3454, 0, 0.5837], ["F", "8j", 0.1079, 0.295, 0.7844]], "relaxed_in": "r²SCAN", "starting_structure": "a guess, made by putting other elements into another crystal's structure, and relaxing or resizing it with learned potentials"}, "ground_state": {"method": "r²SCAN", "program": "dft", "energy_above_hull_meV_per_atom": 37, "magnetic_order": "none"}, "notes_on_the_results": {"notes": ["The remaining notes are on the crystal's structure and ground state.", "The crystal's relaxation moved far from the starting structure.", "The crystal lies 37 meV per atom above another structure of this formula, in space group Pbca."]}, "run_times": {"this_property": ["r²SCAN single point with band energies, 2 runs (11 atoms, 64 k-points): 6 s (bands at 1 k-point) and 12 s (bands at 105 k-points) on 4 vCPUs (AMD EPYC).", "r²SCAN single point with band energies, 4 runs (11 atoms, 64 k-points): from 6 s (bands at 320 k-points) to 14 s (bands at 299 k-points) on 16 vCPUs (AMD EPYC), summing to 39 s.", "BoltzTraP2, band interpolation and Boltzmann transport (11 atoms, 6 bands, 512 irreducible k-points): 8 s on 4 vCPUs (AMD EPYC).", "Together these used 12 vCPU-minutes."]}}